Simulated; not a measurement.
{"series": "Defects on a site of In in zinc-blende InP, at the charge +1", "what_changes": "the guest", "about": "These values are gathered from the members' own records, and the series may have further members that aren't given here. A pair of members is compared in the methods that have both. The methods disagree on it if two put it in opposite orders, each by more than any stated margin, and it's otherwise too close to tell if one is within that margin. Signs are counted likewise. A percentage is null where the mean size is within the margin. Agreement between methods doesn't show that they're right.", "quantities": [{"quantity": "the relaxation volume with the Fermi level tied to the conduction band's edge, in Å³", "methods_and_checks": ["Plane-wave PAW DFT, from supercells' stresses, with each method on its own lattice. Against measurements, and as a share of their mean size, HSE06 missed the volumes of 12 dopants in Si, Ge, GaAs and diamond by 20% on average, the pressure shifts of 16 levels in Si, Ge, GaAs and InP by 19%, and the traceless dipoles of 6 defects in Si and diamond by 26%, with every clear sign right. Most of those levels' shifts are largely the band's own. No other host was checked, and so no oxide or nitride."], "members": [{"member": "As on a site of In", "HSE06": 11.2, "DD-r²SCAN": 11.3, "r²SCAN": 11.2}, {"member": "Bi on a site of In", "HSE06": 27.2, "DD-r²SCAN": 27.2, "r²SCAN": 27.2}, {"member": "Cr on a site of In", "HSE06": 2.6, "DD-r²SCAN": 2.1, "r²SCAN": 0.5}, {"member": "Hf on a site of In", "HSE06": 16.6, "DD-r²SCAN": 16.4, "r²SCAN": 15.7}, {"member": "Ir on a site of In", "HSE06": -0.9, "DD-r²SCAN": -0.8, "r²SCAN": -1.2}, {"member": "Mo on a site of In", "HSE06": 6.7, "DD-r²SCAN": 7.0, "r²SCAN": 6.3}, {"member": "Nb on a site of In", "HSE06": 11.5, "DD-r²SCAN": 11.8, "r²SCAN": 11.3}, {"member": "Os on a site of In", "HSE06": -0.8, "DD-r²SCAN": -0.6, "r²SCAN": -1.0}, {"member": "P on a site of In", "HSE06": 4.1, "DD-r²SCAN": 4.4, "r²SCAN": 4.0}, {"member": "Pd on a site of In", "note": "The search met a lower arrangement of the same atoms, as another defect or with the host rebuilt, so this one is only metastable.", "HSE06": 2.1, "DD-r²SCAN": 1.9, "r²SCAN": 1.3}, {"member": "Pt on a site of In", "HSE06": 1.4, "DD-r²SCAN": 1.2, "r²SCAN": 0.7}, {"member": "Re on a site of In", "HSE06": 2.6, "DD-r²SCAN": 2.7, "r²SCAN": 2.2}, {"member": "Rh on a site of In", "HSE06": -1.6, "DD-r²SCAN": -1.4, "r²SCAN": -1.9}, {"member": "Ru on a site of In", "HSE06": -2.0, "DD-r²SCAN": -1.7, "r²SCAN": -2.2}, {"member": "Sb on a site of In", "HSE06": 22.5, "DD-r²SCAN": 22.6, "r²SCAN": 22.6}, {"member": "Si on a site of In", "HSE06": -1.6, "DD-r²SCAN": -1.4, "r²SCAN": -1.8}, {"member": "Sn on a site of In", "HSE06": 15.6, "DD-r²SCAN": 15.6, "r²SCAN": 15.6}, {"member": "Ta on a site of In", "HSE06": 11.2, "DD-r²SCAN": 11.2, "r²SCAN": 10.6}, {"member": "Tc on a site of In", "HSE06": 1.6, "DD-r²SCAN": 1.9, "r²SCAN": 1.4}, {"member": "Ti on a site of In", "HSE06": 7.6, "DD-r²SCAN": 8.0, "r²SCAN": 7.6}, {"member": "W on a site of In", "HSE06": 6.8, "DD-r²SCAN": 6.9, "r²SCAN": 6.3}, {"member": "Zr on a site of In", "HSE06": 17.7, "DD-r²SCAN": 17.9, "r²SCAN": 17.5}], "agreement": {"margin": 0.7, "all methods": {"on_each_member's_sign": {"agree": 19, "disagree": 0, "too_close_to_tell": 3}, "on_each_pair's_order": {"agree": 212, "disagree": 1, "too_close_to_tell": 18}}, "DD-r²SCAN against HSE06": {"on_each_member's_sign": {"agree": 21, "disagree": 0, "too_close_to_tell": 1}, "on_each_pair's_order": {"agree": 214, "disagree": 0, "too_close_to_tell": 17}, "mean_difference": 0.0955, "mean_absolute_difference_as_percent_of_the_mean_size": 2.4, "mean_absolute_difference_in_changes_between_members_as_percent_of_their_mean_size": 2.5}, "r²SCAN against HSE06": {"on_each_member's_sign": {"agree": 20, "disagree": 0, "too_close_to_tell": 2}, "on_each_pair's_order": {"agree": 212, "disagree": 1, "too_close_to_tell": 18}, "mean_difference": -0.373, "mean_absolute_difference_as_percent_of_the_mean_size": 4.8, "mean_absolute_difference_in_changes_between_members_as_percent_of_their_mean_size": 4.8}}}]}